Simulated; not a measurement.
{"formula": "GaTa2V2Se8", "space_group": "Imm2", "property": "orbital make-up of the electronic states", "method": {"name": "r²SCAN, with Löwdin's projections of the states", "program": "our DFT code", "known_error": "In our tests on 61 crystals, our DFT code and VASP agreed within 0.05 eV on a centre and 1 point on a share nine times in ten, but another choice of orbitals often changes a share by 10 to 60% of itself, and typically moves a centre by 0.1 eV, or by 0.3 for an early metal's d and 0.7 for a metal's p."}, "notes": ["Our DFT code projects the states on free atoms' orbitals, made orthogonal by Löwdin's method, and our own script averages over energy, so counts and shares are approximate.", "A shell's centre is the mean energy of the middle 80% of its filled states, over all its element's atoms, and its marks are the means around their 10% and 90% points. Its count includes its share of the bonds, so a formally empty shell has one too.", "Energies are from the valence-band top, and states are counted down to −17 eV. A shell may have gaps between its marks, so its centre is a mean and needn't be a level. Weight in a distant band can pull a mark far out, and the centre too.", "The shares of the highest filled and the lowest empty state are means over any states that are degenerate with them. Those within 0.3 eV can differ, since a flatter band nearby can outweigh that state.", "The rest of the states lies in shells that aren't named, such as most elements' outer s, or in no orbital, as between the atoms. Most metals' empty p shells aren't projected on, so their neighbours' counts and shares take in part of that weight.", "These states are calculated without spin–orbit coupling, which would split Se 4p and Ta 5d.", "The remaining notes are on the crystal's structure and ground state.", "r²SCAN can choose the wrong magnetic order, or give one to a crystal that really has none."], "caution": "The crystal's structure or ground state is in some doubt; see the notes after the results.", "values": {"filled_shells": {"Ga 4s": {"electrons_per_atom": 1.1, "centre_eV": -7.82, "lower_mark_eV": -14.0, "upper_mark_eV": -3.9}, "Ga 4p": {"electrons_per_atom": 1.7, "centre_eV": null, "lower_mark_eV": null, "upper_mark_eV": -2.0}, "Ta 5d": {"electrons_per_atom": 3.8, "centre_eV": null, "lower_mark_eV": null, "upper_mark_eV": -0.6}, "V 3d": {"electrons_per_atom": 3.8, "centre_eV": -1.53, "lower_mark_eV": -4.3, "upper_mark_eV": -0.3}, "Se 4p": {"electrons_per_atom": 4.5, "centre_eV": -3.34, "lower_mark_eV": -5.4, "upper_mark_eV": -1.6}}, "shares_within_0.3_eV_of_the_valence_band_top_percent": {"V 3d": 63, "Ta 5d": 19, "Se 4p": 16, "Ga 4p": 1, "the rest": 2}, "shares_within_0.3_eV_of_the_conduction_band_bottom_percent": {"Ta 5d": 59, "V 3d": 23, "Se 4p": 12, "Ga 4p": 1, "Ga 4s": 1, "the rest": 4}, "shares_of_the_highest_filled_state_percent": {"V 3d": 56, "Ta 5d": 26, "Se 4p": 16, "Ga 4p": 1, "the rest": 2}, "shares_of_the_lowest_empty_state_percent": {"Ta 5d": 58, "V 3d": 21, "Se 4p": 12, "Ga 4p": 4, "the rest": 5}, "other_spins_edge_below_the_valence_band_top_eV": 0.16, "other_spins_edge_above_the_conduction_band_bottom_eV": 0.51, "top_and_bottom_have_opposite_spins": true}, "structure": {"cell": {"a": 7.38, "b": 7.437, "c": 10.37}, "sites": [["Ga", "2a", 0, 0, 0], ["Ta", "4c", 0.2094, 0, 0.3948], ["V", "4d", 0, 0.223, 0.6062], ["Se", "4c", 0.2593, 0, 0.6272], ["Se", "4c", 0.272, 0, 0.1301], ["Se", "4d", 0, 0.2627, 0.363], ["Se", "4d", 0, 0.2685, 0.8616]], "relaxed_in": "r²SCAN", "starting_structure": "a guess, made by putting other elements into another crystal's structure, and relaxing or resizing it with learned potentials"}, "ground_state": {"method": "r²SCAN", "program": "our DFT code", "energy_above_hull_meV_per_atom": 0, "magnetic_order": "ferrimagnetic", "kind_of_order_is_decided_in_this_method": false}, "notes_on_the_results": {"notes": ["Part of Ga 4p lies far down, among the s bands, which pull its lower mark down to −13.6 eV, and can pull its centre too, which comes out at −6.56 eV, so neither is given as a value.", "Part of Ta 5d lies far down, among the s bands, which pull its lower mark down to −8.6 eV, and can pull its centre too, which comes out at −3.20 eV, so neither is given as a value.", "The remaining notes are on the crystal's structure and ground state.", "The magnetic order is undecided, since the runs disagree on how the lowest states rank.", "In its magnetic order, a distortion shifts atoms by up to 0.04 Å, which is averaged out in the structure that is given.", "Calculated moments can open a gap as narrow as this crystal's in one that is really a metal, as r²SCAN's do in TaSe₂, though a real gap may also be wider."]}, "run_times": {"this_property": ["Our DFT code, r²SCAN single point with density of states (26 atoms, 48 k-points, 384-point k-mesh for the density of states, spin-polarised): 9.3 min on 16 vCPUs (AMD EPYC)."]}}